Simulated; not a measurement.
{"property": "energy of a planar fault in a random alloy", "host": "Ru", "host_structure": "hcp", "alloy": "Ru(1−x)Re(x) at x = 0.5", "fault": "midpoint of the slip by 1/3[1 -1 0 0] on (0 0 0 1)", "series": ["The midpoint of the slip by 1/3[1 -1 0 0] on (0 0 0 1) in hcp Ru(1−x)Re(x)"], "definition": "The energy is the excess over the same cell before it slips, for each unit of area. The midpoint lies at or near the top of the slip's barrier. It's the mean over six planes, each slipped in turn, with no atoms changing places, and so with no segregation. The alloy is taken as random, in the host's structure, and needn't be stable so.", "method": "r²SCAN, with plane waves and PAW, in a leaning periodic cell of 72 atoms with no vacuum, and one fault in its 13 Å. The cell is a special quasirandom one of our own making, with as many guests in each plane, annealed so that their pairs, and the changes in those on slipping, are near a random alloy's. Its volume and c/a and atoms were relaxed. After each slip the atoms and the cell's height relaxed again, with each atomic plane's centre held sideways. The plane waves faded out smoothly about a cutoff of 450 eV, with Gaussian smearing of 0.2 eV, and energies are taken to zero width. It was relaxed on 3×3×2 k-points, and its energy is on 6×6×4. The DFT code's search for lower electronic states ran on each final structure, on the coarser mesh, and included magnetic ones. PBEsol and RPBE repeated every slip as single points on r²SCAN's structures, at 360 and 360 eV. The structures were scaled by 0.996 for PBEsol and 1.011 for RPBE, which brings the pure host to that functional's own volume. There is no spin–orbit coupling, and no vibration or temperature. r²SCAN took 3 such cells, from different seeds, and the energy is their mean. The other methods took the first alone, and add r²SCAN's change from that to the mean. The details below are the first's.", "known_errors": "The energy of slip hasn't been checked against measurements. Denser k-meshes moved three metallic alloys' energies by about 2 mJ/m² or less, which is up to a third of a small one. Six pure metals in this short cell were within 3 mJ/m² of their own records, which is 16% for Ag. Dilute cells from different seeds can be alike, and then understate the error. ", "fault_energy_mJ_per_m2": {"r2SCAN": 921, "PBEsol": 952, "RPBE": 850}, "agreement": "The methods agree on the sign. They span 102, or 11% of their mean size.", "by_cell_r2SCAN_mJ_per_m2": [924, 921, 918], "by_slip_mJ_per_m2": {"r2SCAN": [928, 935, 956, 868, 937, 922], "PBEsol": [960, 964, 981, 906, 967, 952], "RPBE": [856, 861, 881, 801, 864, 853]}, "standard_deviation_of_single_slips_r2SCAN_mJ_per_m2": 30.0, "at_the_fault_r2SCAN": {"on_the_coarser_mesh_mJ_per_m2": 889, "expansion_along_the_normal_ang": 0.08, "bonds_across_a_plane": {"Re–Re": {"count": 6.0, "mean_ang": 2.672}, "Re–Ru": {"count": 12.0, "mean_ang": 2.683}, "Ru–Ru": {"count": 6.0, "mean_ang": 2.71}}}, "before_the_slip_r2SCAN": {"a_ang": 2.736, "c_ang": 4.344, "a_over_the_host's": 1.0118, "bonds_in_the_cell": {"Re–Re": {"count": 106.0, "mean_ang": 2.718}, "Re–Ru": {"count": 220.0, "mean_ang": 2.71}, "Ru–Ru": {"count": 106.0, "mean_ang": 2.707}}, "mean_bader_charges_e": {"Ru": -0.16, "Re": 0.16}, "cell_ang": [[8.209, -4.739, 0.0], [0.0, 9.479, 0.0], [0.0, 0.0, 13.031]], "atoms_ang": ["Ru 1.369 0.784 1.093", "Ru 2.731 3.152 1.080", "Re 4.093 0.803 1.111", "Re 5.482 3.151 1.072", "Ru 6.837 0.788 1.079", "Re 0.023 7.897 1.095", "Re 1.370 5.514 1.073", "Ru 2.729 -1.573 1.082", "Re 4.090 5.532 1.109", "Re 5.483 -1.553 1.056", "Ru 6.836 -3.949 1.090", "Ru 0.000 3.135 1.094", "Ru 2.731 1.568 3.268", "Re 4.096 3.950 3.232", "Ru 5.460 1.568 3.257", "Ru 6.829 3.969 3.260", "Re -0.017 6.331 3.259", "Re 1.372 -0.792 3.259", "Re 2.728 6.327 3.287", "Ru 4.112 -0.782 3.236", "Ru 5.496 -3.158 3.265", "Re 6.866 -0.781 3.260", "Ru -0.003 1.559 3.252", "Re 1.373 3.942 3.253", "Ru 1.364 0.776 5.432", "Ru 2.730 3.160 5.451", "Re 4.091 0.787 5.377", "Re 5.471 3.181 5.428", "Re 6.854 0.796 5.460", "Ru 0.002 7.903 5.417", "Ru 1.364 5.510 5.415", "Ru 2.742 -1.563 5.463", "Re 4.089 5.528 5.403", "Re 5.470 -1.544 5.402", "Re 6.845 -3.950 5.425", "Ru 0.023 3.153 5.421", "Ru 2.734 1.571 7.597", "Ru 4.084 3.947 7.592", "Re 5.478 1.547 7.626", "Re 6.834 3.938 7.622", "Ru 0.004 6.338 7.593", "Ru 1.357 -0.777 7.595", "Re 2.733 6.321 7.612", "Re 4.113 -0.780 7.637", "Re 5.463 -3.173 7.600", "Re 6.877 -0.794 7.593", "Ru 0.006 1.574 7.596", "Ru 1.380 3.948 7.609", "Re 1.375 0.771 9.756", "Re 2.723 3.148 9.732", "Ru 4.097 0.793 9.782", "Re 5.453 3.150 9.790", "Ru 6.857 0.792 9.750", "Ru 0.016 7.906 9.788", "Ru 1.362 5.523 9.789", "Ru 2.733 -1.578 9.747", "Ru 4.095 5.526 9.771", "Re 5.480 -1.566 9.808", "Re 6.828 -3.945 9.768", "Re 0.014 3.155 9.783", "Ru 2.730 1.565 11.946", "Re 4.092 3.963 11.990", "Ru 5.473 1.545 11.938", "Re 6.839 3.978 11.919", "Ru -0.018 6.324 11.949", "Re 1.356 -0.761 11.969", "Re 2.733 6.306 11.912", "Re 4.112 -0.768 11.941", "Ru 5.474 -3.165 11.944", "Ru 6.856 -0.763 11.948", "Ru 0.016 1.556 11.951", "Re 1.372 3.950 11.960"]}, "run_times": ["r²SCAN relaxation of the perfect crystal, in the DFT code (2 atoms): 19 s on 8 vCPUs (AMD EPYC).", "r²SCAN relaxation and single point of the perfect alloy, in the DFT code, 3 runs (72 atoms): 743 to 880 s each on 16 vCPUs (AMD EPYC).", "r²SCAN relaxation and single point of the alloy, slipped on one plane, in the DFT code, 18 runs (72 atoms): 623 to 979 s each on 16 vCPUs (AMD EPYC).", "PBEsol search for the perfect crystal's volume, in the DFT code (2 atoms): 7 s on 8 vCPUs (AMD EPYC).", "PBEsol single points on r²SCAN's structures, in the DFT code, 7 runs (72 atoms): 195 to 263 s each on 16 vCPUs (AMD EPYC).", "RPBE search for the perfect crystal's volume, in the DFT code (2 atoms): 9 s on 8 vCPUs (AMD EPYC).", "RPBE single points on r²SCAN's structures, in the DFT code, 7 runs (72 atoms): 211 to 289 s each on 16 vCPUs (AMD EPYC)."]}